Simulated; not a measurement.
{"formula": "K3Gd(BO3)2", "space_group": "Pnnm", "property": "band gap", "method": {"name": "HSE06, without phonons or spin–orbit coupling", "program": "dft", "known_error": "In our tests on crystals other than halides to which it gave 4 to 6 eV, HSE06 missed 14 measured band gaps by 0.4 eV on average, nearly always too narrow, and 28 edges of absorption by as much, either way."}, "notes": ["HSE06 with spin–orbit coupling isn't set up here for magnets.", "The remaining notes are on the crystal's structure and ground state.", "r²SCAN can choose the wrong magnetic order, or give one to a crystal that really has none."], "caution": "The crystal's structure or ground state is in some doubt; see the notes after the results.", "structure": {"cell": {"a": 6.837, "b": 9.46, "c": 5.574}, "sites": [["K", "2a", 0, 0, 0], ["K", "4g", 0.229, 0.3319, 0], ["Gd", "2d", 0, 0.5, 0.5], ["B", "4g", 0.238, 0.6658, 0], ["O", "4g", 0.3038, 0.804, 0], ["O", "8h", 0.2038, 0.5967, 0.2147]], "relaxed_in": "r²SCAN", "starting_structure": "a guess, made by putting other elements into another crystal's structure, and relaxing or resizing it with learned potentials"}, "values": {"band_gap_eV": 4.81, "gap_type": "direct", "valence_top_at": "Γ", "conduction_bottom_at": "Γ", "least_direct_gap_eV": 4.81, "band_gap_with_spin_orbit_eV": null}, "ground_state": {"method": "r²SCAN", "program": "dft", "energy_above_hull_meV_per_atom": 0, "band_gap_eV": 3.7, "magnetic_order": "ferromagnetic", "kind_of_order_is_decided_in_this_method": false}, "notes_on_the_results": {"notes": ["Both edges belong to the majority spin.", "The remaining notes are on the crystal's structure and ground state.", "The magnetic order is undecided, since the lowest states are too close to rank with confidence."]}, "run_times": {"this_property": ["HSE06 single point with band energies (24 atoms, 18 k-points, bands at 6 k-points, spin-polarised): 71 s on 16 vCPUs (Intel Xeon)."]}}